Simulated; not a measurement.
{"formula": "Y10Si3Se7", "space_group": "C2/m", "property": "plasma frequency and Fermi velocity", "method": {"name": "r²SCAN", "program": "The DFT code and BoltzTraP2 26.3.1", "known_error": "In our tests on 28 metals, its plasma frequencies missed the measured ones by 13% in the median and were mostly too high, most of all in the magnets Fe and FeSn, at 1.7 and 2.6 times the measured."}, "notes": ["BoltzTraP2 interpolated the bands from 3143 irreducible k-points. The sums over the Fermi surface are at 300 K, without spin–orbit coupling. The plasma frequency is Drude's, unscreened. All electrons are taken to have one mean free path λ, which isn't calculated. Correlations that make electrons heavier are left out."], "values": {"plasma_frequency_eV": 3.91, "rms_fermi_velocity_1e5_m_per_s": 6.81, "resistivity_times_mean_free_path_1e-16_ohm_m2": 22.6, "lowest_plasma_frequency_eV": 3.66, "highest_plasma_frequency_eV": 4.1, "resistivity_times_mean_free_path_along_best_axis_1e-16_ohm_m2": 20.7, "resistivity_times_mean_free_path_along_worst_axis_1e-16_ohm_m2": 24.4}, "structure": {"cell": {"a": 7.1, "b": 20.472, "c": 7.131, "beta": 109.69}, "sites": [["Y", "4i", 0.2418, 0, 0.7613], ["Y", "8j", 0.2503, 0.0996, 0.2494], ["Y", "8j", 0.2498, 0.2033, 0.735], ["Si", "2a", 0, 0, 0], ["Si", "4h", 0, 0.3023, 0.5], ["Se", "2d", 0, 0.5, 0.5], ["Se", "4g", 0, 0.2002, 0], ["Se", "4g", 0, 0.3989, 0], ["Se", "4h", 0, 0.0988, 0.5]], "relaxed_in": "r²SCAN", "starting_structure": "a guess, made by putting other elements into another crystal's structure, and relaxing or resizing it with learned potentials"}, "ground_state": {"method": "r²SCAN", "program": "dft", "energy_above_hull_meV_per_atom": 0, "magnetic_order": "none"}, "notes_on_the_results": {"notes": ["The plasma frequency is 4.10 eV at 20° from the normal to the bc plane, 3.95 along b and 3.66 at 20° from c, with a root mean square of 3.91. On their own k-mesh, these sums have 0.31 states per eV and atom at the Fermi level.", "The resistivity times λ is 20.7 × 10⁻¹⁶ Ω m² at 16° from the normal to the bc plane, 22.9 along b and 24.4 at 16° from c, with a harmonic mean of 22.6."]}, "run_times": {"this_property": ["r²SCAN single point with band energies, 11 runs (20 atoms, 96 k-points): from 25 s (bands at 64 k-points) to 2.3 min (bands at 1,047 k-points) on 16 vCPUs (AMD EPYC), summing to 14 min.", "BoltzTraP2, band interpolation and Boltzmann transport, 5 runs (20 atoms, 7 bands): from 3 s (64 irreducible k-points) to 54 s (3,143 irreducible k-points) on 4 vCPUs (Intel Xeon), summing to 73 s.", "Together these used 3.9 vCPU-hours."]}}